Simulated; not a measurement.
{"formula": "RbBiNb2O7", "space_group": "Pmc2_1", "property": "orbital make-up of the electronic states", "method": {"name": "r²SCAN, with Löwdin's projections of the states", "program": "our DFT code", "known_error": "In our tests on 61 crystals, our DFT code and VASP agreed within 0.05 eV on a centre and 1 point on a share nine times in ten, but another choice of orbitals often changes a share by 10 to 60% of itself, and typically moves a centre by 0.1 eV, or by 0.3 for an early metal's d and 0.7 for a metal's p."}, "notes": ["Our DFT code projects the states on free atoms' orbitals, made orthogonal by Löwdin's method, and our own script averages over energy, so counts and shares are approximate.", "A shell's centre is the mean energy of the middle 80% of its filled states, over all its element's atoms, and its marks are the means around their 10% and 90% points. Its count includes its share of the bonds, so a formally empty shell has one too.", "What a shell has below the lowest energy that is counted, as in the 2s bands of N, O and F, is left out, so its count can be short.", "Energies are from the valence-band top, and states are counted down to −12 eV, or −17 for Rb 4p and Bi 6s. A shell may have gaps between its marks, so its centre is a mean and needn't be a level. Weight in a distant band can pull a mark far out, and the centre too.", "The shares of the highest filled and the lowest empty state are means over any states that are degenerate with them. Those within 0.3 eV can differ, since a flatter band nearby can outweigh that state.", "The rest of the states lies in shells that aren't named, such as most elements' outer s, or in no orbital, as between the atoms. Most metals' empty p shells aren't projected on, so their neighbours' counts and shares take in part of that weight.", "These states are calculated without spin–orbit coupling, which would split Bi 6p and Rb 4p."], "values": {"filled_shells": {"Rb 4p": {"electrons_per_atom": 6.0, "centre_eV": -8.95, "lower_mark_eV": -9.2, "upper_mark_eV": -8.7}, "Bi 6s": {"electrons_per_atom": 1.8, "centre_eV": -7.61, "lower_mark_eV": -9.4, "upper_mark_eV": -0.6}, "Bi 6p": {"electrons_per_atom": 1.3, "centre_eV": -3.27, "lower_mark_eV": -4.9, "upper_mark_eV": -1.1}, "Nb 4d": {"electrons_per_atom": 2.6, "centre_eV": -3.42, "lower_mark_eV": -4.9, "upper_mark_eV": -1.7}, "O 2p": {"electrons_per_atom": 4.9, "centre_eV": -2.16, "lower_mark_eV": -4.5, "upper_mark_eV": -0.6}}, "shares_within_0.3_eV_of_the_valence_band_top_percent": {"O 2p": 81, "Bi 6s": 11, "Bi 6p": 3, "Nb 4d": 1, "the rest": 3}, "shares_within_0.3_eV_of_the_conduction_band_bottom_percent": {"Nb 4d": 90, "O 2p": 9, "the rest": 1}, "shares_of_the_highest_filled_state_percent": {"O 2p": 77, "Bi 6s": 16, "Bi 6p": 4, "Nb 4d": 1, "the rest": 2}, "shares_of_the_lowest_empty_state_percent": {"Nb 4d": 94, "O 2p": 6, "the rest": 1}}, "structure": {"cell": {"a": 11.365, "b": 5.372, "c": 5.448}, "sites": [["Rb", "2a", 0, 0.2464, 0], ["Bi", "2b", 0.5, 0.2259, 0.0544], ["Nb", "4c", 0.2872, 0.2539, 0.49], ["O", "2b", 0.5, 0.1758, 0.4536], ["O", "4c", 0.1326, 0.2768, 0.4956], ["O", "4c", 0.3119, 0.0592, 0.1679], ["O", "4c", 0.3372, 0.4618, 0.7648]], "relaxed_in": "r²SCAN", "starting_structure": "a guess, made by putting other elements into another crystal's structure, and relaxing or resizing it with learned potentials"}, "ground_state": {"method": "r²SCAN", "program": "our DFT code", "energy_above_hull_meV_per_atom": 0, "magnetic_order": "none"}, "notes_on_the_results": {"notes": ["The highest energy at which Rb 4p holds most of the states is −8.60 eV, with no empty range between that and the next filled states.", "The remaining notes are on the crystal's structure and ground state.", "Without spin–orbit coupling, a wide gap in r²SCAN of an oxide of Bi is typically within about 10% of the measured edge of absorption."]}, "run_times": {"this_property": ["Our DFT code, r²SCAN single point with density of states (22 atoms, 75 k-points, 550-point k-mesh for the density of states): 1.7 min on 16 vCPUs (Intel Xeon)."]}}